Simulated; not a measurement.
{"formula": "Ag2Cd3(P2O7)2", "space_group": "P-1", "property": "band gap", "method": {"name": "HSE06, without phonons or spin–orbit coupling, but for the values that name the coupling", "program": "dft", "known_error": "In our tests on 80 compounds of Cu or Ag, HSE06 missed the measured gap by 0.35 eV on average, and was usually too narrow."}, "notes": ["Coordinates of k are in the reciprocal axes of the conventional cell."], "values": {"band_gap_eV": 3.7, "gap_type": "indirect", "valence_top_at": "zone-boundary point k = (0, 0, 0.5)", "conduction_bottom_at": "Γ", "least_direct_gap_eV": 3.89, "least_direct_gap_at": "Γ", "band_gap_with_spin_orbit_eV": 3.66}, "structure": {"cell": {"a": 5.698, "b": 7.245, "c": 7.72, "alpha": 76.38, "beta": 82.68, "gamma": 67.44}, "sites": [["Ag", "2i", 0.4201, 0.9913, 0.3405], ["Cd", "1a", 0, 0, 0], ["Cd", "2i", 0.1875, 0.5404, 0.3066], ["P", "2i", 0.1953, 0.7244, 0.6664], ["P", "2i", 0.3495, 0.322, 0.9282], ["O", "2i", 0.0384, 0.6603, 0.5619], ["O", "2i", 0.0559, 0.9259, 0.7231], ["O", "2i", 0.1831, 0.2395, 0.8511], ["O", "2i", 0.2524, 0.5631, 0.8552], ["O", "2i", 0.321, 0.2972, 0.1281], ["O", "2i", 0.3713, 0.7624, 0.1397], ["O", "2i", 0.4508, 0.7056, 0.5671]], "relaxed_in": "r²SCAN", "starting_structure": "a guess, made by putting other elements into another crystal's structure, and relaxing or resizing it with learned potentials"}, "ground_state": {"method": "r²SCAN", "program": "dft", "energy_above_hull_meV_per_atom": 0, "band_gap_eV": 2.4, "magnetic_order": "none"}, "notes_on_the_results": {"notes": ["The gap with spin–orbit coupling is HSE06's, less the 0.04 eV that the coupling takes from the gap in r²SCAN on this structure."]}, "run_times": {"this_property": ["HSE06 single point with band energies (23 atoms, 40 k-points, bands at 4 k-points): 44 s on 16 vCPUs (Intel Xeon).", "r²SCAN+SOC single point with band energies (23 atoms, 40 k-points, with a search for the band edges over many further k-points): 69 s on 16 vCPUs (Intel Xeon).", "Together these used 30 vCPU-minutes.", "Of these, the runs added for a study of the band edges with spin–orbit coupling (methods run: r²SCAN+SOC) used 18 vCPU-minutes.", "A calculation may also rest on runs that weren't added for it."]}}